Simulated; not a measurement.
{"series": "Reactions of Mo(PhMe)2 in the gas: abstraction at C–H", "what_changes": "the other molecule", "about": "These values are gathered from the members' own records, and the series may have further members that aren't given here. A pair of members is compared in the methods that have both. The methods disagree on it if two put it in opposite orders, each by more than any stated margin, and it's otherwise too close to tell if one is within that margin. Signs are counted likewise. A percentage is null where the mean size is within the margin. Agreement between methods doesn't show that they're right.", "quantities": [{"quantity": "the reaction's enthalpy at 298 K, in kJ/mol", "methods_and_checks": ["Single points in def2-TZVPD in PySCF, on ωB97X-D3(BJ) structures (or in a few cases ωB97X-V's) that the learned potential OrbMol-v2 proposed, with harmonic thermal terms. Each is one reaction of free molecules in the gas, which was listed by rule, and the pair may react faster in another way. Against measurements on small molecules, ωB97M-V missed three of our five marks. Its reaction enthalpies are off by 7 kJ/mol on average (8%) in 27 cases with no transition metal, which passed, and by 20 (24%) in 14 with one, which missed. Its 16 rates of abstraction are off threefold on average, which passed. Its 12 other rates are off twentyfold, and their changes between like cases by 106%, which missed. The worst are its only two of transition metals: Ti(NMe2)4 with NH3 is ten million times too slow, for no known reason, and Fe(CO)4 with H2, which changes spin, 20,000 times too fast. Its 20 activation energies are off by 7 kJ/mol (42%), which missed. In that order CCSD(T), which lacks that Ti case, is off by 6%, 16%, elevenfold, eightfold and 21%. Four more cases have no calculated rate. Nearly all the rates are of silanes and germanes, and none is of Mo, W, Ru, Rh or Ir, nor of an exchange between centres, a silylation, an addition to an oxo or a transfer of O."], "members": [{"member": "Mo(PhMe)2 + CH3 → Mo(cyclo[C(CH2)CHCHCHCHCH])(PhMe) + CH4 (PhMe is toluene, C7H8)", "ωB97M-V": -75.5, "PW6B95-D3(BJ)": -68.1, "PBE0-D3(BJ)": -70.9, "r²SCAN-D4": -70.8}, {"member": "Mo(PhMe)2 + H → Mo(cyclo[C(CH2)CHCHCHCHCH])(PhMe) + H2 (PhMe is toluene, C7H8)", "ωB97M-V": -67.9, "PW6B95-D3(BJ)": -59.9, "PBE0-D3(BJ)": -59.8, "r²SCAN-D4": -79.6}, {"member": "Mo(PhMe)2 + OH → Mo(cyclo[C(CH2)CHCHCHCHCH])(PhMe) + H2O (PhMe is toluene, C7H8)", "note": "Its own record has doubts.", "ωB97M-V": -126.4, "PW6B95-D3(BJ)": -115.3, "PBE0-D3(BJ)": -122.6, "r²SCAN-D4": -129.2}], "agreement": {"margin": 4.0, "all methods": {"on_each_member's_sign": {"agree": 3, "disagree": 0}, "on_each_pair's_order": {"agree": 2, "disagree": 1}}, "PW6B95-D3(BJ) against ωB97M-V": {"on_each_member's_sign": {"agree": 3, "disagree": 0}, "on_each_pair's_order": {"agree": 3, "disagree": 0}, "mean_difference": 8.83, "mean_absolute_difference_as_percent_of_the_mean_size": 9.8, "mean_absolute_difference_in_changes_between_members_as_percent_of_their_mean_size": 6.3}, "PBE0-D3(BJ) against ωB97M-V": {"on_each_member's_sign": {"agree": 3, "disagree": 0}, "on_each_pair's_order": {"agree": 3, "disagree": 0}, "mean_difference": 5.5, "mean_absolute_difference_as_percent_of_the_mean_size": 6.1, "mean_absolute_difference_in_changes_between_members_as_percent_of_their_mean_size": 7.4}, "r²SCAN-D4 against ωB97M-V": {"on_each_member's_sign": {"agree": 3, "disagree": 0}, "on_each_pair's_order": {"agree": 2, "disagree": 1}, "mean_difference": -3.27, "mean_absolute_difference_as_percent_of_the_mean_size": 7.1, "mean_absolute_difference_in_changes_between_members_as_percent_of_their_mean_size": 28.0}}}, {"quantity": "the enthalpy of the fastest path's highest saddle over the free reactants at 298 K, in kJ/mol", "methods_and_checks": ["Single points in def2-TZVPD in PySCF, on ωB97X-D3(BJ) structures (or in a few cases ωB97X-V's) that the learned potential OrbMol-v2 proposed, with harmonic thermal terms. Each is one reaction of free molecules in the gas, which was listed by rule, and the pair may react faster in another way. Against measurements on small molecules, ωB97M-V missed three of our five marks. Its reaction enthalpies are off by 7 kJ/mol on average (8%) in 27 cases with no transition metal, which passed, and by 20 (24%) in 14 with one, which missed. Its 16 rates of abstraction are off threefold on average, which passed. Its 12 other rates are off twentyfold, and their changes between like cases by 106%, which missed. The worst are its only two of transition metals: Ti(NMe2)4 with NH3 is ten million times too slow, for no known reason, and Fe(CO)4 with H2, which changes spin, 20,000 times too fast. Its 20 activation energies are off by 7 kJ/mol (42%), which missed. In that order CCSD(T), which lacks that Ti case, is off by 6%, 16%, elevenfold, eightfold and 21%. Four more cases have no calculated rate. Nearly all the rates are of silanes and germanes, and none is of Mo, W, Ru, Rh or Ir, nor of an exchange between centres, a silylation, an addition to an oxo or a transfer of O."], "members": [{"member": "Mo(PhMe)2 + CH3 → Mo(cyclo[C(CH2)CHCHCHCHCH])(PhMe) + CH4 (PhMe is toluene, C7H8)", "ωB97M-V": 50.0, "PW6B95-D3(BJ)": 38.5, "PBE0-D3(BJ)": 34.9, "r²SCAN-D4": 33.9}, {"member": "Mo(PhMe)2 + H → Mo(cyclo[C(CH2)CHCHCHCHCH])(PhMe) + H2 (PhMe is toluene, C7H8)", "ωB97M-V": 32.1, "PW6B95-D3(BJ)": 20.7, "PBE0-D3(BJ)": 17.3, "r²SCAN-D4": -0.2}, {"member": "Mo(PhMe)2 + OH → Mo(cyclo[C(CH2)CHCHCHCHCH])(PhMe) + H2O (PhMe is toluene, C7H8)", "note": "Its own record has doubts.", "ωB97M-V": -96.2, "PW6B95-D3(BJ)": -81.4, "PBE0-D3(BJ)": -102.5, "r²SCAN-D4": -116.1}], "agreement": {"margin": 4.0, "all methods": {"on_each_member's_sign": {"agree": 2, "disagree": 0, "too_close_to_tell": 1}, "on_each_pair's_order": {"agree": 3, "disagree": 0}}, "PW6B95-D3(BJ) against ωB97M-V": {"on_each_member's_sign": {"agree": 3, "disagree": 0}, "on_each_pair's_order": {"agree": 3, "disagree": 0}, "mean_difference": -2.7, "mean_absolute_difference_as_percent_of_the_mean_size": 21.1, "mean_absolute_difference_in_changes_between_members_as_percent_of_their_mean_size": 18.0}, "PBE0-D3(BJ) against ωB97M-V": {"on_each_member's_sign": {"agree": 3, "disagree": 0}, "on_each_pair's_order": {"agree": 3, "disagree": 0}, "mean_difference": -12.1, "mean_absolute_difference_as_percent_of_the_mean_size": 20.3, "mean_absolute_difference_in_changes_between_members_as_percent_of_their_mean_size": 6.0}, "r²SCAN-D4 against ωB97M-V": {"on_each_member's_sign": {"agree": 2, "disagree": 0, "too_close_to_tell": 1}, "on_each_pair's_order": {"agree": 3, "disagree": 0}, "mean_difference": -22.8, "mean_absolute_difference_as_percent_of_the_mean_size": 38.3, "mean_absolute_difference_in_changes_between_members_as_percent_of_their_mean_size": 11.1}}}]}